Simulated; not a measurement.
{"material": "P-3m1 BaMg₂Bi₂(0001) on Fm-3m SrCl₂(111)", "family": "junctions of semiconductors and insulators", "design": {"substrate": "SrCl2", "film": "BaMg2Bi2", "fit": 1}, "method": "One abrupt interface between two stoichiometric slabs in vacuum, at 0 K, with the film strained to the substrate. Indices are on the axes of each space group's standard setting. Each crystal was relaxed beforehand in r²SCAN+rVV10 in VASP. The learned potential PET-MAD ranked its faces and endings, and with D3 chose the arrangement, and but for magnetic metals and some other magnets set the film's thinning and inner displacements and each slab's far face, which DFT holds as they are. r²SCAN+rVV10 in our DFT code (PAW, 480 eV, dipole correction) relaxed up to 6 Å on each side of the interface, and the same atoms of each slab alone, for up to three pairs of endings. The values are those of the pair with the highest work of separation less the cost of its two cuts, which is the potential's less what the bare slabs gain in DFT. Band edges are those of the unstrained bulk crystals in HSE06, plus any spin–orbit shift, lined up by the atoms' potentials in each slab's middle, and followed to the interface along any field there. The spin–orbit shifts of BaMg₂Bi₂ are HSE06's own, on that build. They're how far the whole zone's edges move, against the mean potential, when the coupling is turned on. The spin–orbit shifts of SrCl₂ are from r²SCAN in VASP.", "check_against_measurements": {"summary": "The valence offsets were compared with published measurements on 103 pairs, whatever face was measured, and the conduction offsets on 40, many of them derived from measured gaps. They were 0.91 and 0.93 eV off (root mean square). Half of the valence offsets were within 0.38 eV, but 19 missed by over 1 eV, and the worst by 3.9 eV. Sorted afterwards, those with a face that is said to be made neutral by a partly filled plane, or with a warning of a field, did no better than predicting no change, and those with a gap of over 6 eV were about 1.2 eV off. The work and the dipole are unchecked. About a fifth of the library was added after this comparison: most of its magnets, ordered alloys and semimetals, every crystal of over 24 atoms, and those with Pr, Nd or a noble gas.", "properties": {"valence offset": {"bar": "missed, with a mean error in a change of 0.92 eV, against a bar of 0.35 and 1.76 for predicting no change", "least_change_taken_as_resolved": "0.95 eV"}, "conduction offset": {"bar": "missed, with a mean error in a change of 0.70 eV, against a bar of 0.35 and 1.42 for predicting no change", "least_change_taken_as_resolved": "0.95 eV"}}}, "known_limit": "Our DFT code often warns that a k-mesh, which is shifted off Γ, lacks the crystal's symmetry. For 107 bulk crystals with that warning, the HSE06 gaps were within 0.1 eV of VASP's. Its effect on the slabs is untested.", "warnings": ["Nothing tests how far the two crystals would react in time, or whether this interface could be grown. Other faces, endings or oxygen contents can give very different values."], "caution": "Some of these results are doubtful; see the notes after them.", "substrate": {"formula": "SrCl2", "space_group": "Fm-3m", "lattice_lengths_A": [6.962, 6.962, 6.962], "face": "(111)", "cells_in_the_ending": 1, "outer_planes_before_relaxing": "Cl, Sr at 1.0 Å, Cl at 2.0 Å", "on_the_relaxed_bare_face": "each element's outermost atom lies at a depth of 0.0 Å for Cl and 1.1 Å for Sr", "hse06_gap_eV": 6.65, "r2scan_rvv10_gap_without_spin_orbit_coupling_eV": 5.85, "spin_orbit_coupling_included": true, "bare_ionisation_energy_eV": 7.99, "bare_electron_affinity_eV": 1.35}, "film": {"formula": "BaMg2Bi2", "space_group": "P-3m1", "lattice_lengths_A": [4.86, 4.86, 8.248], "face": "(0001)", "cells_in_the_ending": 1, "outer_planes_before_relaxing": "Mg, Bi at 0.9 Å", "on_the_relaxed_bare_face": "each element's outermost atom lies at a depth of 0.0 Å for Mg, 0.5 Å for Bi and 2.8 Å for Ba", "note": "The lattice lengths are the unstrained crystal's, and the bare levels the strained film's.", "hse06_gap_eV": 0.49, "r2scan_rvv10_gap_without_spin_orbit_coupling_eV": 1.05, "spin_orbit_coupling_included": true, "bare_ionisation_energy_eV": 3.6, "bare_electron_affinity_eV": 3.11}, "fit": "1 cell of BaMg₂Bi₂(0001) on 1 of SrCl₂(111), with [2-1-10] along [10-1], in 21.0 Å² and 30 atoms; the film is strained by +1.3% and +1.3% in the plane and −0.8% along its normal", "values": {"valence_offset_eV": 4.75, "conduction_offset_eV": -1.41, "work_of_separation_J_per_m2": 0.67, "shortest_distance_across_A": 2.45, "interface_dipole_eV": 0.36, "alignment": "straddling (type I), with the lower conduction edge in BaMg₂Bi₂ and the higher valence edge in BaMg₂Bi₂"}, "standard_errors": {}, "definitions": {"valence_offset_eV": "The film's valence edge less the substrate's.", "conduction_offset_eV": "The film's conduction edge less the substrate's.", "work_of_separation_J_per_m2": "The energy to part the interface into two relaxed slabs, with the film still strained.", "shortest_distance_across_A": "The shortest distance between an atom of the substrate and one of the film.", "interface_dipole_eV": "How far joining raises the film's levels against the substrate's, from where a common vacuum level puts them."}, "search": ["the learned potential PET-MAD, with D3's dispersion, relaxed 32 placings, and has a work of separation of 0.71 J/m² for this one", "SrCl₂ ends, before relaxing and in one cell of its face, in Cl, Sr at 1.0 Å, Cl at 2.0 Å", "BaMg₂Bi₂ ends, before relaxing and in one cell of its face, in Mg, Bi at 0.9 Å"], "other_endings": [], "bonding": "shortest distance across 2.45 Å (Mg–Cl, the film's atom first); contacts within 1.17 times their covalent radii and 0.7 Å of both atoms' shortest: Mg–Cl 4.8 per nm² at 2.45 Å, Bi–Sr 4.8 per nm² at 3.88 Å", "structure": {"cell_A": [[4.923, 0.0, 0.0], [-2.461, 4.263, 0.0], [0.0, 0.0, 56.0]], "symbols": "Cl Sr Cl Cl Sr Cl Cl Sr Cl Cl Sr Cl Cl Sr Cl Mg Bi Ba Bi Mg Mg Bi Ba Bi Mg Mg Bi Ba Bi Mg", "substrate_atoms": 15, "positions_from_the_learned_potential_A": [[2.46, 1.42, 6.76], [-0.0, 2.84, 7.86], [0.0, 0.0, 8.86], [-0.0, 2.84, 10.86], [0.0, 0.0, 11.86], [2.46, 1.42, 12.87], [0.0, 0.0, 14.88], [2.46, 1.42, 15.88], [0.0, 2.84, 16.89], [2.46, 1.42, 18.9], [-0.0, 2.84, 19.9], [0.0, 0.0, 20.94], [0.0, 2.85, 22.94], [0.0, 0.0, 23.91], [2.46, 1.43, 24.77], [0.01, 0.01, 49.24], [2.47, 1.43, 48.72], [0.01, 2.86, 46.44], [0.01, 0.01, 44.26], [2.47, 1.43, 43.35], [0.01, 0.01, 41.32], [2.47, 1.43, 40.41], [0.01, 2.85, 38.24], [0.01, 0.01, 36.08], [2.47, 1.43, 35.17], [0.01, 0.01, 33.14], [2.47, 1.43, 32.23], [0.01, 2.85, 30.02], [0.01, 0.01, 27.84], [2.47, 1.43, 27.22]], "relaxed_positions_A": [[2.46, 1.42, 6.76], [-0.0, 2.84, 7.86], [0.0, 0.0, 8.86], [-0.0, 2.84, 10.86], [0.0, 0.0, 11.86], [2.46, 1.42, 12.87], [0.0, 0.0, 14.88], [2.46, 1.42, 15.88], [0.0, 2.84, 16.89], [2.46, 1.42, 18.9], [0.0, 2.84, 19.9], [0.0, 0.0, 20.91], [-0.0, 2.84, 22.9], [-0.0, 0.0, 23.92], [2.46, 1.42, 24.74], [0.01, 0.01, 49.22], [2.47, 1.43, 48.7], [0.01, 2.85, 46.42], [0.01, 0.0, 44.24], [2.47, 1.43, 43.33], [0.01, 0.0, 41.31], [2.47, 1.43, 40.39], [0.01, 2.85, 38.23], [0.01, 0.0, 36.06], [2.47, 1.43, 35.15], [0.01, 0.0, 33.12], [2.47, 1.43, 32.21], [0.01, 2.85, 30.04], [0.01, 0.0, 27.8], [2.47, 1.42, 27.19]], "largest_force_eV_per_A": 0.065}, "notes_on_the_results": {"warnings": ["The comparison with measurements had no search of the whole zone, and took every spin–orbit shift from r²SCAN, so it doesn't test how the edges of BaMg₂Bi₂ are found here."]}, "run_times": ["structure search with the learned potential PET-MAD and D3 (30 atoms): 85 s on 16 vCPUs (AMD EPYC).", "r²SCAN+rVV10 potentials and edges of a bulk crystal in our DFT code, 2 runs (3 to 5 atoms): 4 s each on 16 vCPUs (AMD EPYC).", "HSE06 band edges of a bulk crystal in our DFT code, 2 runs (3 to 5 atoms): 5 to 9 s each on 16 vCPUs (AMD EPYC).", "r²SCAN+rVV10 relaxation of a slab in our DFT code, 3 runs (15 to 30 atoms): 11 to 112 s each on 16 vCPUs (AMD EPYC, Intel Xeon).", "r²SCAN+rVV10 single point of a slab in our DFT code, 3 runs (15 to 30 atoms): 7 to 82 s each on 16 vCPUs (AMD EPYC, Intel Xeon).", "HSE06 band edges of SrCl₂, at listed points and over the zone, in our DFT code (3 atoms): 10 s on 16 vCPUs (AMD EPYC).", "HSE06 band edges of BaMg₂Bi₂, at listed points and over the zone, in our DFT code (5 atoms): 14 s on 16 vCPUs (Intel Xeon).", "HSE06 band edges of BaMg₂Bi₂ over the zone, without and with spin–orbit coupling, each started from r²SCAN, in our DFT code (5 atoms): 392 s on 16 vCPUs (Intel Xeon)."]}